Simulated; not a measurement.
{"reaction": "ReF6 + TiCl4 → ReClF5 + TiCl3F", "what": "Exchange of ligands in the gas: F on Re changes places with Cl on the Ti of TiCl4.", "about": "One reaction of two uncharged molecules in the gas. The first is a precursor for atomic layer or chemical vapour deposition, a fragment of one or the product of its earlier exchanges, and the other a co-reactant, etchant, by-product or radical that it may meet. Such reactions run where doses overlap, and are only analogues of those on a surface. The reaction was listed by rule, so the same pair may react faster in another way, and its molecules may never have been made. Each is taken as a monomer, though some, such as BH3 and many of Al's, dimerise. Formulas show which atoms are joined, and no multiple bonds.", "method": {"program": "PySCF 2.15.1, in Gaussian basis sets with density fitting. Elements beyond Kr have scalar-relativistic core potentials, and lighter ones no relativity.", "search": "The learned potential OrbMol-v2 searched each molecule's shapes, conformers and spins. It sought the path from random guesses with the bonds half made, and by drawing the free molecules together, and followed each saddle down on both sides. Isomers of one complex are taken to interconvert freely.", "structures": "The lowest few forms of each molecule and the lowest path's saddles were relaxed in ωB97X-D3(BJ), in def2-TZVP with def2-SVP on C and H. So were that path's intermediates, and the reactants' complex and the deepest one where the potential binds them by over 34 kJ/mol, in one whole spin. That functional also gave the harmonic vibrations (by finite differences), the dipoles, the Mayer bond orders and the Hirshfeld charges, whose free atoms are spherical, spin-restricted Hartree–Fock ones.", "energies": "Single points on those structures in def2-TZVPD, with no counterpoise correction. ωB97M-V is the main method, and each molecule has the spin that is lowest in it. Open shells are unrestricted, and so is a singlet saddle, pair's complex or molecule with a partly filled d shell, where ωB97X-D3(BJ) finds that lower. Those states were tested for stability only in that functional, from which the others start. The d⁰ molecules of Cr, Ru and Os were tested too, unless a doubt says otherwise, but are taken as open shells only where all four functionals prefer that by 8 kJ/mol or more, since exact exchange favours it. Other singlet molecules are restricted and untested. r²SCAN has no exact exchange, and usually puts barriers too low. Spin–orbit coupling is left out, but for the levels of free O, OH and halogen atoms, which are from separate first-order PBE0 runs in our DFT code.", "CCSD(T)": "On restricted Hartree–Fock orbitals with a frozen core, in def2-TZVPP, plus MP2's change on going to def2-QZVPP. It isn't extrapolated to a complete basis. Transition metals' outer s and p shells, and the d shells of Ga to Br and In to I, are correlated in these valence bases with no counterpoise correction, which overbinds their saddles and complexes (by up to 26 kJ/mol, or 39%, in a few tests in MP2).", "thermal_terms": "Ideal gases at 1 bar, of rigid rotors with unscaled harmonic vibrations, each in one conformer. The entropy of modes under about 100 cm⁻¹ is damped by Grimme's formula. All the methods share these terms.", "rates": "Transition-state theory from the free reactants over each saddle, with Eckart's tunnelling. That is in series with their meeting, as hard spheres 5 Å across, and with the products' parting, by detailed balance with such a meeting (or for a single product, with its falling apart at kT/h). They're forward rates, in the limit of high pressure, with any complex in a steady state. An error of 10 kJ/mol changes one eightfold at 300 °C. The shared entropies' error can be tenfold too, and isn't in the spread."}, "known_errors": ["Against measurements on small molecules, ωB97M-V missed three of our five marks. Its reaction enthalpies are off by 7 kJ/mol on average (8%) in 27 cases with no transition metal, which passed, and by 20 (24%) in 14 with one, which missed. Its 16 rates of abstraction are off threefold on average, which passed. Its 12 other rates are off twentyfold, and their changes between like cases by 106%, which missed. The worst are its only two of transition metals: Ti(NMe2)4 with NH3 is ten million times too slow, for no known reason, and Fe(CO)4 with H2, which changes spin, 20,000 times too fast. Its 20 activation energies are off by 7 kJ/mol (42%), which missed. In that order CCSD(T), which lacks that Ti case, is off by 6%, 16%, elevenfold, eightfold and 21%. Four more cases have no calculated rate. Nearly all the rates are of silanes and germanes, and none is of Mo, W, Ru, Rh or Ir, nor of an exchange between centres, a silylation, an addition to an oxo or a transfer of O.", "In 47 random cases with a rate, most of them small, a separate search from other random starts gave one over ten times higher in 1 (2%), by 300,000 times, and over ten times lower in 2.", "DFT refines only the potential's lowest saddle for a stage, unless that fails. "], "molecules": {"ReF6": {"spin": "doublet", "reacting_bonds": ["Re–F 1.82 Å, order 1.07"], "charges_e": ["Re +0.92"], "dipole_D": 0.0, "symmetry_number": 24}, "TiCl4": {"spin": "singlet", "reacting_bonds": ["Ti–Cl 2.16 Å, order 1.20"], "dipole_D": 0.0, "symmetry_number": 12}, "ReClF5": {"spin": "doublet", "reacting_bonds": ["Re–Cl 2.24 Å, order 1.22"], "charges_e": ["Re +0.84"], "dipole_D": 1.09, "symmetry_number": 4}, "TiCl3F": {"spin": "singlet", "reacting_bonds": ["Ti–F 1.73 Å, order 1.03"], "dipole_D": 0.19, "symmetry_number": 3}}, "reaction_enthalpy_at_298_K_kJ_mol": {"ωB97M-V": -15.5, "PW6B95-D3(BJ)": -17.3, "PBE0-D3(BJ)": -17.5, "r²SCAN-D4": -17.9, "CCSD(T)": -13.7, "range": "4.2 kJ/mol, 26% of their mean size", "signs": "agree"}, "of_which_zero_point_kJ_mol": 1.5, "reaction_entropy_at_298_K_J_mol_K": 21.0, "ωB97M-V_reaction_free_energy_at_1_bar_kJ_mol": {"100 °C": -23.3, "200 °C": -25.3, "300 °C": -27.3, "400 °C": -29.3}, "paths": [{"whole_spin": "doublet", "tries": 192, "path": "The lowest found. A lower one may exist.", "stages": [{"saddle_between": "the reactants' complex and an intermediate with both the old and the new bonds, by descents in DFT", "imaginary_mode_cm-1": "110i", "enthalpy_over_the_free_reactants_at_298_K_kJ_mol": {"ωB97M-V": 55.3, "PW6B95-D3(BJ)": 50.9, "PBE0-D3(BJ)": 60.2, "r²SCAN-D4": 51.8, "range": "9.3 kJ/mol, 17% of their mean size", "signs": "agree"}, "of_which_zero_point_kJ_mol": 5.7, "entropy_at_298_K_J_mol_K": -160.8, "parting": ["Re–F 1.91 Å, order 0.74", "Ti–Cl 2.25 Å, order 0.90"], "forming": ["Re–Cl 2.97 Å, order 0.28", "Ti–F 2.34 Å, order 0.15"], "charge_on_the_first_reactants_atoms_e": 0.0, "spin_on_them": 1.0, "structure_Å": "Re 0.00 0.00 0.00; F -1.34 -0.07 -1.27; F -0.90 1.53 0.35; F -1.03 -0.85 1.27; F 0.34 -1.58 -0.85; F 1.53 -0.69 0.91; F 1.13 0.92 -1.13; Ti 3.09 0.48 2.19; Cl 4.28 0.32 0.40; Cl 1.23 1.74 2.06; Cl 4.26 1.80 3.42; Cl 3.03 -1.32 3.37"}, {"saddle_between": "an intermediate with both the old and the new bonds and the products' complex, by descents in DFT", "imaginary_mode_cm-1": "48i", "enthalpy_over_the_free_reactants_at_298_K_kJ_mol": {"ωB97M-V": 47.2, "PW6B95-D3(BJ)": 43.6, "PBE0-D3(BJ)": 53.6, "r²SCAN-D4": 47.6, "range": "10.0 kJ/mol, 21% of their mean size", "signs": "agree"}, "of_which_zero_point_kJ_mol": 7.3, "entropy_at_298_K_J_mol_K": -173.8, "parting": ["Re–F 2.16 Å, order 0.34", "Ti–Cl 2.55 Å, order 0.47"], "forming": ["Re–Cl 2.41 Å, order 0.73", "Ti–F 1.91 Å, order 0.49"], "charge_on_the_first_reactants_atoms_e": -0.1, "spin_on_them": 0.98, "structure_Å": "Re 0.00 0.00 0.00; F -0.74 1.08 -1.30; F 0.21 -1.54 1.00; F 1.58 0.88 -0.31; F -1.68 0.21 0.71; F -1.36 -1.36 -0.99; F 0.40 0.89 1.57; Ti -0.80 -2.90 -1.97; Cl -2.81 -3.70 -1.94; Cl 0.32 -4.45 -0.98; Cl 1.14 -1.27 -1.70; Cl -0.38 -2.92 -4.08"}], "lowest_complexes_found": [{"what": "the products' complex", "enthalpy_over_the_free_reactants_at_298_K_kJ_mol": {"ωB97M-V": -26.7, "PW6B95-D3(BJ)": -31.2, "PBE0-D3(BJ)": -26.9, "r²SCAN-D4": -26.7, "range": "4.5 kJ/mol, 16% of their mean size", "signs": "agree"}, "entropy_at_298_K_J_mol_K": -130.6, "parting": ["Re–F 4.70 Å, order 0.00", "Ti–Cl 4.34 Å, order 0.00"], "forming": ["Re–Cl 2.23 Å, order 1.24", "Ti–F 1.73 Å, order 1.04"], "charge_on_the_first_reactants_atoms_e": -0.08, "spin_on_them": 0.91}, {"what": "the reactants' complex", "enthalpy_over_the_free_reactants_at_298_K_kJ_mol": {"ωB97M-V": -8.8, "PW6B95-D3(BJ)": -11.1, "PBE0-D3(BJ)": -7.1, "r²SCAN-D4": -8.1, "range": "4.0 kJ/mol, 46% of their mean size", "signs": "agree"}, "entropy_at_298_K_J_mol_K": -119.6, "parting": ["Re–F 1.85 Å, order 0.99", "Ti–Cl 2.16 Å, order 1.17"], "forming": ["Re–Cl 4.10 Å, order 0.00", "Ti–F 3.28 Å, order 0.00"], "charge_on_the_first_reactants_atoms_e": 0.03, "spin_on_them": 1.0}, {"what": "an intermediate with both the old and the new bonds", "enthalpy_over_the_free_reactants_at_298_K_kJ_mol": {"ωB97M-V": 41.6, "PW6B95-D3(BJ)": 37.0, "PBE0-D3(BJ)": 45.7, "r²SCAN-D4": 38.8, "range": "8.7 kJ/mol, 21% of their mean size", "signs": "agree"}, "entropy_at_298_K_J_mol_K": -152.9, "parting": ["Re–F 2.05 Å, order 0.48", "Ti–Cl 2.38 Å, order 0.66"], "forming": ["Re–Cl 2.50 Å, order 0.60", "Ti–F 2.01 Å, order 0.35"], "charge_on_the_first_reactants_atoms_e": -0.1, "spin_on_them": 0.99}]}], "rates": {"°C": [100, 200, 300, 400], "log10_rate_constant_cm3_per_molecule_and_s": {"ωB97M-V": [-22.8, -21.1, -20.1, -19.3], "PW6B95-D3(BJ)": [-22.2, -20.7, -19.7, -19.0], "PBE0-D3(BJ)": [-23.5, -21.7, -20.6, -19.7], "r²SCAN-D4": [-22.5, -20.9, -19.9, -19.2], "range": [1.3, 1.0, 0.9, 0.7]}, "ωB97M-V_log10_chance_per_collision": [-13.1, -11.5, -10.5, -9.7], "ωB97M-V_limited_at_300_°C_by": "a saddle", "ωB97M-V_tunnelling_factor_at_the_highest_saddle": [1.0, 1.0, 1.0, 1.0]}, "doubts": ["An open 5d shell has strong spin–orbit coupling, which is left out, and can move these energies by tens of kJ/mol."], "run_times": ["search over shapes, conformers and spins, with the learned potential OrbMol-v2, 4 runs (5 to 7 atoms): 16 to 22 s each on 4 vCPUs (AMD EPYC, Intel Xeon).", "ωB97X-D3(BJ) relaxations and vibrations, and single points in four functionals, in PySCF, 2 runs (7 atoms): 1,198 to 1,621 s each on 16 vCPUs (AMD EPYC).", "ωB97X-D3(BJ) relaxations and vibrations, and single points in four functionals, in PySCF, 2 runs (5 atoms): 141 to 186 s each on 8 vCPUs (AMD EPYC).", "search for a reaction's path, with the learned potential OrbMol-v2, 2 runs (12 atoms): 167 to 530 s each on 16 vCPUs (AMD EPYC, Intel Xeon).", "ωB97X-D3(BJ) saddle search and vibrations, and single points in four functionals, in PySCF, 2 runs (12 atoms): 12,957 to 34,674 s each on 16 vCPUs (AMD EPYC, Intel Xeon).", "ωB97X-D3(BJ) relaxation of a complex, its vibrations, and single points in four functionals, in PySCF, 3 runs (12 atoms): 5,747 to 8,850 s each on 16 vCPUs (AMD EPYC, Intel Xeon).", "CCSD(T) in a triple-zeta basis, and MP2 in that and a quadruple-zeta one, in PySCF, 2 runs (7 atoms): 3,675 to 5,913 s each on 16 vCPUs (AMD EPYC).", "CCSD(T) in a triple-zeta basis, and MP2 in that and a quadruple-zeta one, in PySCF, 2 runs (5 atoms): 345 to 423 s each on 8 vCPUs (AMD EPYC)."]}